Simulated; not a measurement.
{"material": "P6₃/mmc PtSb(10-10) on Pbca PdS₂(001)", "family": "metals on semiconductors and insulators", "design": {"substrate": "PdS2", "film": "PtSb", "fit": 1}, "method": "One abrupt interface between two stoichiometric slabs in vacuum, at 0 K, with the film strained to the substrate. Indices are on the axes of each space group's standard setting. Each crystal was relaxed beforehand in r²SCAN+rVV10 in VASP. The learned potential PET-MAD ranked its faces and endings, and with D3 chose the arrangement, and but for magnetic metals and some other magnets set the film's thinning and inner displacements and each slab's far face, which DFT holds as they are. r²SCAN+rVV10 in our DFT code (PAW, 480 eV, dipole correction) relaxed up to 6 Å on each side of the interface, and the same atoms of each slab alone, for up to three pairs of endings. The values are those of the pair with the highest work of separation less the cost of its two cuts, which is the potential's less what the bare slabs gain in DFT. Band edges are those of the unstrained bulk crystals in HSE06, plus any spin–orbit shift from r²SCAN in VASP, lined up by the atoms' potentials in each slab's middle, and followed to the interface along any field there.", "check_against_measurements": {"summary": "The barriers were compared with published measurements on 249 pairs, whatever face was measured and with a pair's two barriers related by its measured gap, and were 0.45 eV off for electrons and 0.53 for holes (root mean square), with the largest misses on wide gaps. Their differences between two substrates under one metal beat predicting none, though for electrons only narrowly without the gaps of over 5 eV, but those between two metals on one substrate didn't: they were 0.44 eV off against 0.38, though 70% of those measured at 0.2 eV or more had the right sign. The works were compared with those of 62 pairs, mostly from liquid drops on ceramics or glass and then raised by 28% (the median by which the solid metals' calculated surface energies exceed their liquids' measured surface tensions), and were 0.76 J/m² too high on average, most of all on nitrides, SiC and diamond, and their differences were worse than predicting none (1.04 against 0.54 J/m²). The dipole is unchecked. Where two metals' barriers were calculated to differ by 0.65 eV or more, the measured difference was typically a third of that, so a ranking of metals is the calculation's, and may not hold in real contacts. The 25 electron barriers that were calculated at 0.6 eV or less, with 1.5 eV or more for holes, were 0.5 eV too low on average. About a fifth of the library was added after this comparison: most of its magnets, ordered alloys and semimetals, every crystal of over 24 atoms, and those with Pr, Nd or a noble gas. Eleven electron barriers with those metals, seven of them Cr's, were then 0.77 eV off, or 0.43 without Cr on BN, which was 2.2 eV too low. Three more were stopped unfinished.", "properties": {"electron barrier": {"bar": "missed, with an error in a change of substrate of 0.63 eV, against a bar of 0.40 and 1.31 for predicting no change", "least_change_taken_as_resolved": "0.65 eV"}, "hole barrier": {"bar": "missed, with an error in a change of substrate of 0.80 eV, against a bar of 0.40 and 1.71 for predicting no change", "least_change_taken_as_resolved": "0.8 eV"}}, "failed": {"a barrier's change between two metals on one substrate": "an error of 0.44 eV, against a bar of 0.40 and 0.38 for predicting no change", "work of separation": "an error in a change of 1.04 J/m², against a bar of 0.45 and 0.54 for predicting no change"}}, "known_limit": "Against measurements of liquid metals on crystals with a gap, this method's works of separation did worse than predicting no change. They are those of ideal, clean faces, and can be many times the measured ones, above all on diamond, SiC and nitrides.", "warnings": ["Nothing tests how far the two crystals would react in time, or whether this interface could be grown. Other faces, endings or oxygen contents can give very different values."], "caution": "Some of these results are doubtful; see the notes after them.", "substrate": {"formula": "PdS2", "space_group": "Pbca", "lattice_lengths_A": [5.48, 5.559, 7.543], "face": "(001)", "cells_in_the_ending": 1, "outer_planes_before_relaxing": "S₂, Pd₂ at 0.6 Å, S₂ at 1.2 Å", "on_the_relaxed_bare_face": "each element's outermost atom lies at a depth of 0.0 Å for S and 0.7 Å for Pd", "hse06_gap_eV": 0.91, "r2scan_rvv10_gap_without_spin_orbit_coupling_eV": 0.12, "spin_orbit_coupling_included": true, "bare_ionisation_energy_eV": 5.36, "bare_electron_affinity_eV": 4.45}, "film": {"formula": "PtSb", "space_group": "P6_3/mmc", "lattice_lengths_A": [4.16, 4.16, 5.52], "face": "(10-10)", "cells_in_the_ending": 1, "outer_planes_before_relaxing": "Sb, Pt₂ at 1.2 Å, Sb at 2.4 Å", "on_the_relaxed_bare_face": "each element's outermost atom lies at a depth of 0.0 Å for Sb and 1.2 Å for Pt", "note": "The lattice lengths are the unstrained crystal's, and the bare levels the strained film's.", "bare_work_function_eV": 4.62}, "fit": "4 cells of PtSb(10-10) on 3 of PdS₂(001), with [0001] along [100], in 91.4 Å² and 172 atoms; the film is strained by +0.2% and −0.7% in the plane and +0.3% along its normal", "values": {"electron_barrier_eV": 0.33, "hole_barrier_eV": 0.58, "work_of_separation_J_per_m2": 0.48, "shortest_distance_across_A": 3.14, "interface_dipole_eV": -0.16}, "standard_errors": {"electron_barrier_eV": 0.2, "hole_barrier_eV": 0.2, "interface_dipole_eV": 0.2}, "definitions": {"electron_barrier_eV": "The substrate's conduction edge less the Fermi level.", "hole_barrier_eV": "The Fermi level less the substrate's valence edge.", "work_of_separation_J_per_m2": "The energy to part the interface into two relaxed slabs, with the film still strained.", "shortest_distance_across_A": "The shortest distance between an atom of the substrate and one of the film.", "interface_dipole_eV": "How far joining raises the film's levels against the substrate's, from where a common vacuum level puts them.", "standard_errors": "Rough allowances for tied endings, a field in a slab, charge in r²SCAN's bands or a semimetal's gap on the k-mesh. They aren't statistical, and leave out the method's own error."}, "search": ["the learned potential PET-MAD, with D3's dispersion, relaxed 32 placings, and has a work of separation of 0.54 J/m² for this one", "PdS₂ ends, before relaxing and in one cell of its face, in S₂, Pd₂ at 0.6 Å, S₂ at 1.2 Å", "PtSb ends, before relaxing and in one cell of its face, in Sb, Pt₂ at 1.2 Å, Sb at 2.4 Å"], "other_endings": [], "bonding": "shortest distance across 3.14 Å (Sb–S, the film's atom first); contacts within 1.17 times their covalent radii and 0.7 Å of both atoms' shortest: Sb–Pd 2.2 per nm² at 3.17–3.19 Å", "structure": {"cell_A": [[5.48, 0.0, 0.0], [0.0, 16.677, 0.0], [0.0, 0.0, 50.4]], "symbols": "S S Pd Pd S S S S Pd Pd S S S S Pd Pd S S S S Pd Pd S S S S Pd Pd S S S S Pd Pd S S S S Pd Pd S S S S Pd Pd S S S S Pd Pd S S S S Pd Pd S S S S Pd Pd S S S S Pd Pd S S S S Pd Pd S S S S Pd Pd S S S S Pd Pd S S S S Pd Pd S S S S Pd Pd S S S S Pd Pd S S Sb Pt Pt Sb Sb Pt Pt Sb Sb Pt Pt Sb Sb Pt Pt Sb Sb Pt Pt Sb Sb Pt Pt Sb Sb Pt Pt Sb Sb Pt Pt Sb Sb Pt Pt Sb Sb Pt Pt Sb Sb Pt Pt Sb Sb Pt Pt Sb Sb Pt Pt Sb Sb Pt Pt Sb Sb Pt Pt Sb Sb Pt Pt Sb", "substrate_atoms": 108, "positions_from_the_learned_potential_A": [[4.91, 4.93, 7.55], [3.31, 2.15, 7.55], [2.75, 16.66, 8.2], [5.47, 2.76, 8.2], [0.58, 0.6, 8.78], [2.16, 3.38, 8.78], [3.32, 0.61, 11.29], [4.9, 3.39, 11.29], [0.0, 0.0, 11.9], [2.74, 2.78, 11.9], [2.17, 4.95, 12.52], [0.57, 2.17, 12.52], [4.91, 4.95, 15.05], [3.31, 2.17, 15.05], [2.74, 0.0, 15.67], [0.0, 2.78, 15.67], [0.57, 0.61, 16.29], [2.17, 3.39, 16.29], [3.31, 0.61, 18.83], [4.91, 3.39, 18.83], [0.0, 0.0, 19.44], [2.74, 2.78, 19.44], [2.17, 4.95, 20.06], [0.57, 2.17, 20.06], [4.91, 4.95, 22.6], [3.31, 2.17, 22.6], [2.74, 16.68, 23.2], [0.0, 2.78, 23.2], [0.58, 0.62, 23.82], [2.16, 3.39, 23.83], [3.33, 0.68, 26.31], [4.92, 3.46, 26.39], [0.03, 0.06, 26.9], [2.76, 2.84, 27.0], [2.14, 5.02, 27.6], [0.61, 2.21, 27.57], [4.91, 10.48, 7.55], [3.31, 7.71, 7.55], [2.75, 5.54, 8.2], [5.47, 8.32, 8.2], [0.58, 6.16, 8.78], [2.16, 8.94, 8.78], [3.32, 6.17, 11.29], [4.9, 8.95, 11.29], [0.0, 5.56, 11.9], [2.74, 8.34, 11.9], [2.17, 10.51, 12.52], [0.57, 7.73, 12.52], [4.91, 10.51, 15.05], [3.31, 7.73, 15.05], [2.74, 5.56, 15.67], [0.0, 8.34, 15.67], [0.57, 6.17, 16.29], [2.17, 8.95, 16.29], [3.31, 6.17, 18.83], [4.91, 8.95, 18.83], [0.0, 5.56, 19.44], [2.74, 8.34, 19.44], [2.17, 10.51, 20.06], [0.57, 7.73, 20.06], [4.91, 10.51, 22.6], [3.31, 7.73, 22.6], [2.74, 5.56, 23.21], [5.48, 8.34, 23.2], [0.58, 6.17, 23.83], [2.16, 8.96, 23.82], [3.28, 6.22, 26.33], [4.89, 9.02, 26.31], [5.45, 5.63, 27.02], [2.71, 8.4, 26.9], [2.13, 10.55, 27.56], [0.56, 7.82, 27.56], [4.91, 16.04, 7.55], [3.31, 13.27, 7.55], [2.75, 11.1, 8.2], [5.47, 13.88, 8.2], [0.58, 11.71, 8.78], [2.16, 14.5, 8.78], [3.32, 11.73, 11.29], [4.9, 14.51, 11.29], [0.0, 11.12, 11.9], [2.74, 13.9, 11.9], [2.17, 16.06, 12.52], [0.57, 13.29, 12.52], [4.91, 16.06, 15.05], [3.31, 13.29, 15.05], [2.74, 11.12, 15.67], [0.0, 13.9, 15.67], [0.57, 11.73, 16.29], [2.17, 14.51, 16.29], [3.31, 11.73, 18.83], [4.91, 14.51, 18.83], [0.0, 11.12, 19.44], [2.74, 13.9, 19.44], [2.17, 16.06, 20.06], [0.57, 13.29, 20.06], [4.91, 16.06, 22.6], [3.31, 13.29, 22.6], [2.74, 11.12, 23.2], [0.0, 13.9, 23.21], [0.58, 11.73, 23.83], [2.16, 14.51, 23.83], [3.3, 11.81, 26.38], [4.94, 14.56, 26.33], [5.46, 11.18, 26.99], [2.77, 13.97, 27.02], [2.18, 16.16, 27.56], [0.6, 13.36, 27.6], [1.35, 16.43, 42.85], [5.47, 1.84, 41.64], [2.71, 1.84, 41.63], [4.09, 3.92, 40.58], [1.35, 1.84, 39.3], [5.46, 3.93, 38.13], [2.72, 3.93, 38.13], [4.09, 1.84, 36.94], [1.35, 16.43, 35.74], [5.45, 1.83, 34.56], [2.7, 1.84, 34.54], [4.08, 3.93, 33.42], [1.3, 1.82, 32.1], [5.38, 16.43, 31.01], [2.65, 16.43, 31.04], [3.97, 1.87, 29.87], [1.35, 3.93, 42.85], [5.47, 6.01, 41.64], [2.71, 6.01, 41.63], [4.09, 8.09, 40.58], [1.35, 6.01, 39.3], [5.46, 8.09, 38.13], [2.72, 8.1, 38.13], [4.09, 6.01, 36.94], [1.35, 3.93, 35.74], [5.47, 6.01, 34.54], [2.72, 6.03, 34.56], [4.11, 8.1, 33.38], [1.37, 6.02, 32.11], [5.44, 3.9, 31.08], [2.71, 3.94, 31.09], [4.2, 5.98, 29.88], [1.35, 8.09, 42.85], [5.47, 10.18, 41.64], [2.71, 10.18, 41.63], [4.09, 12.26, 40.58], [1.35, 10.18, 39.3], [5.46, 12.26, 38.13], [2.72, 12.27, 38.13], [4.09, 10.18, 36.94], [1.35, 8.1, 35.74], [5.48, 10.18, 34.54], [2.73, 10.17, 34.56], [4.1, 12.26, 33.42], [1.4, 10.16, 32.11], [0.05, 8.1, 31.05], [2.8, 8.09, 31.01], [4.21, 10.2, 29.87], [1.35, 12.26, 42.85], [5.47, 14.34, 41.64], [2.71, 14.35, 41.63], [4.09, 16.43, 40.58], [1.35, 14.35, 39.3], [5.46, 16.43, 38.13], [2.72, 16.44, 38.13], [4.09, 14.35, 36.94], [1.35, 12.27, 35.74], [5.46, 14.37, 34.56], [2.71, 14.35, 34.54], [4.06, 16.43, 33.38], [1.33, 14.36, 32.11], [5.47, 12.28, 31.09], [2.74, 12.24, 31.08], [3.99, 14.31, 29.88]], "relaxed_positions_A": [[4.91, 4.93, 7.55], [3.31, 2.15, 7.55], [2.75, 16.66, 8.2], [5.47, 2.76, 8.2], [0.58, 0.6, 8.78], [2.16, 3.38, 8.78], [3.32, 0.61, 11.29], [4.9, 3.39, 11.29], [0.0, 0.0, 11.9], [2.74, 2.78, 11.9], [2.17, 4.95, 12.52], [0.57, 2.17, 12.52], [4.91, 4.95, 15.05], [3.31, 2.17, 15.05], [2.74, 0.0, 15.67], [0.0, 2.78, 15.67], [0.57, 0.61, 16.29], [2.17, 3.39, 16.29], [3.31, 0.61, 18.83], [4.91, 3.39, 18.83], [0.0, 0.0, 19.44], [2.74, 2.78, 19.44], [2.17, 4.95, 20.06], [0.57, 2.17, 20.06], [4.91, 4.95, 22.6], [3.31, 2.17, 22.6], [2.74, 16.68, 23.22], [-0.0, 2.78, 23.21], [0.58, 0.62, 23.83], [2.16, 3.39, 23.84], [3.32, 0.68, 26.28], [4.93, 3.47, 26.35], [0.02, 0.06, 26.89], [2.76, 2.84, 26.97], [2.15, 5.02, 27.58], [0.6, 2.22, 27.55], [4.91, 10.48, 7.55], [3.31, 7.71, 7.55], [2.75, 5.54, 8.2], [5.47, 8.32, 8.2], [0.58, 6.16, 8.78], [2.16, 8.94, 8.78], [3.32, 6.17, 11.29], [4.9, 8.95, 11.29], [0.0, 5.56, 11.9], [2.74, 8.34, 11.9], [2.17, 10.51, 12.52], [0.57, 7.73, 12.52], [4.91, 10.51, 15.05], [3.31, 7.73, 15.05], [2.74, 5.56, 15.67], [0.0, 8.34, 15.67], [0.57, 6.17, 16.29], [2.17, 8.95, 16.29], [3.31, 6.17, 18.83], [4.91, 8.95, 18.83], [0.0, 5.56, 19.44], [2.74, 8.34, 19.44], [2.17, 10.51, 20.06], [0.57, 7.73, 20.06], [4.91, 10.51, 22.6], [3.31, 7.73, 22.6], [2.74, 5.56, 23.22], [5.48, 8.34, 23.22], [0.57, 6.17, 23.84], [2.16, 8.95, 23.83], [3.28, 6.22, 26.3], [4.9, 9.02, 26.28], [5.45, 5.63, 27.0], [2.72, 8.4, 26.89], [2.13, 10.56, 27.55], [0.56, 7.82, 27.55], [4.91, 16.04, 7.55], [3.31, 13.27, 7.55], [2.75, 11.1, 8.2], [5.47, 13.88, 8.2], [0.58, 11.71, 8.78], [2.16, 14.5, 8.78], [3.32, 11.73, 11.29], [4.9, 14.51, 11.29], [0.0, 11.12, 11.9], [2.74, 13.9, 11.9], [2.17, 16.06, 12.52], [0.57, 13.29, 12.52], [4.91, 16.06, 15.05], [3.31, 13.29, 15.05], [2.74, 11.12, 15.67], [0.0, 13.9, 15.67], [0.57, 11.73, 16.29], [2.17, 14.51, 16.29], [3.31, 11.73, 18.83], [4.91, 14.51, 18.83], [0.0, 11.12, 19.44], [2.74, 13.9, 19.44], [2.17, 16.06, 20.06], [0.57, 13.29, 20.06], [4.91, 16.06, 22.6], [3.31, 13.29, 22.6], [2.74, 11.12, 23.21], [-0.0, 13.9, 23.22], [0.58, 11.73, 23.84], [2.17, 14.51, 23.84], [3.29, 11.81, 26.34], [4.94, 14.56, 26.3], [5.46, 11.18, 26.96], [2.76, 13.97, 27.01], [2.17, 16.16, 27.55], [0.58, 13.36, 27.59], [1.35, 16.43, 42.86], [5.47, 1.84, 41.65], [2.71, 1.84, 41.64], [4.09, 3.92, 40.59], [1.35, 1.84, 39.31], [5.46, 3.92, 38.14], [2.72, 3.93, 38.14], [4.09, 1.84, 36.95], [1.35, 16.43, 35.75], [5.45, 1.83, 34.58], [2.7, 1.84, 34.55], [4.09, 3.93, 33.42], [1.31, 1.82, 32.1], [5.4, 16.43, 31.04], [2.67, 16.43, 31.06], [3.99, 1.86, 29.89], [1.35, 3.92, 42.86], [5.47, 6.0, 41.65], [2.71, 6.01, 41.64], [4.09, 8.09, 40.59], [1.35, 6.01, 39.31], [5.46, 8.09, 38.14], [2.72, 8.1, 38.14], [4.09, 6.01, 36.95], [1.35, 3.93, 35.75], [5.47, 6.01, 34.56], [2.72, 6.02, 34.58], [4.11, 8.09, 33.39], [1.37, 6.02, 32.1], [5.44, 3.9, 31.08], [2.71, 3.93, 31.11], [4.16, 5.98, 29.9], [1.35, 8.09, 42.86], [5.47, 10.17, 41.65], [2.71, 10.18, 41.64], [4.09, 12.26, 40.59], [1.35, 10.18, 39.31], [5.46, 12.26, 38.14], [2.72, 12.27, 38.14], [4.09, 10.18, 36.95], [1.35, 8.1, 35.75], [5.48, 10.18, 34.56], [2.73, 10.17, 34.58], [4.09, 12.26, 33.42], [1.4, 10.16, 32.1], [0.03, 8.1, 31.06], [2.78, 8.09, 31.04], [4.19, 10.2, 29.89], [1.35, 12.26, 42.86], [5.47, 14.34, 41.65], [2.71, 14.35, 41.64], [4.09, 16.43, 40.59], [1.35, 14.35, 39.31], [5.46, 16.43, 38.14], [2.72, 16.43, 38.14], [4.09, 14.35, 36.95], [1.35, 12.26, 35.75], [5.46, 14.36, 34.58], [2.71, 14.35, 34.56], [4.07, 16.43, 33.39], [1.34, 14.36, 32.1], [5.47, 12.27, 31.1], [2.74, 12.24, 31.08], [4.02, 14.32, 29.9]], "largest_force_eV_per_A": 0.026}, "notes_on_the_results": {"warnings": ["The Fermi level has reached r²SCAN's own valence band, whose carriers hold it back, so the barriers are less sure. The edges are read just behind the relaxed atoms."]}, "run_times": ["structure search with the learned potential PET-MAD and D3 (172 atoms): 215 s on 16 vCPUs (Intel Xeon).", "r²SCAN+rVV10 potentials and edges of a bulk crystal in our DFT code (12 atoms): 5 s on 16 vCPUs (AMD EPYC).", "HSE06 band edges of a bulk crystal in our DFT code (12 atoms): 8 s on 16 vCPUs (AMD EPYC).", "r²SCAN+rVV10 relaxation of a slab in our DFT code, 3 runs (64 to 172 atoms): 88 to 540 s each on 16 vCPUs (AMD EPYC, Intel Xeon).", "r²SCAN+rVV10 single point of a slab in our DFT code, 3 runs (64 to 172 atoms): 33 to 397 s each on 16 vCPUs (AMD EPYC)."]}